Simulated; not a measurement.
{"formula": "RaSrSe2", "space_group": "R-3m", "property": "band gap", "method": {"name": "HSE06, without phonons or spin–orbit coupling, but for the values that name the coupling", "program": "dft", "known_error": "In our tests on 150 semiconductors to which it gave 1 to 4 eV, HSE06 missed the measured gap by 0.3 eV on average, and was up to about 1 eV too narrow in ionic ones."}, "notes": ["The change that spin–orbit coupling makes to the gap is from HSE06 made self-consistent with it.", "In our tests on 16 gaps under 4 eV, HSE06 with the coupling was 0.2 eV narrower than measured on average, and it can be 1 eV narrower in an ionic crystal.", "Coordinates of k are in the reciprocal axes of the conventional cell.", "The remaining notes are on the crystal's structure and ground state.", "Nearly all the compounds of Ra from which the hull is built are copies of like elements' compounds, so a missing competing phase is likelier than usual."], "structure": {"cell": {"a": 4.602, "c": 22.709}, "sites": [["Ra", "3a", 0, 0, 0], ["Sr", "3b", 0, 0, 0.5], ["Se", "6c", 0, 0, 0.243]], "relaxed_in": "r²SCAN+rVV10", "starting_structure": "a guess, made by putting other elements into another crystal's structure, with its cell estimated from like compounds, by learned potentials and a fit to DFT's volumes"}, "values": {"band_gap_eV": 2.95, "gap_type": "indirect", "valence_top_at": "Γ", "conduction_bottom_at": "zone-boundary point k = (0, 0.5, 1)", "least_direct_gap_eV": 3.3, "least_direct_gap_at": "zone-boundary point k = (0, 0.5, 1)", "band_gap_with_spin_orbit_eV": 2.79, "least_direct_gap_with_spin_orbit_eV": 3.12}, "ground_state": {"method": "r²SCAN+rVV10", "program": "dft", "energy_above_hull_meV_per_atom": 23, "band_gap_eV": 2.46, "band_gap_with_spin_orbit_eV": 2.33, "magnetic_order": "none"}, "run_times": {"this_property": ["HSE06 single point, 2 runs (4 atoms): 4 s (32 k-points) and 11 s (64 k-points) on 16 vCPUs.", "HSE06+SOC single point (4 atoms, 32 k-points): 52 s on 16 vCPUs (AMD EPYC).", "Together these used 18 vCPU-minutes."]}}